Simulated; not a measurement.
{"material": "amorphous Si₄₃Al₃₄Sc₁₆Ti₇ oxynitride with 16% N", "family": "silicate, aluminate and oxynitride glasses", "design": {"Al": 34, "Mg": 0, "Sr": 0, "La": 0, "Y": 0, "Sc": 16, "Ta": 0, "Ti": 7, "nitrogen": 16}, "nominal_atomic_percent": {"Si": 16.41, "Al": 12.97, "Sc": 6.11, "Ti": 2.67, "O": 51.94, "N": 9.89}, "method": "One small cell of this glass, which a learned potential quenched from the melt. r²SCAN in the DFT code relaxed the atoms without spin, in a cell whose volume the potential had set, and HSE06 was run on the result. A gap lies between a cell's highest filled and lowest empty levels at Γ, so tail and defect states count. The formation energy is from the elements' crystals and O₂ and N₂ molecules, with no correction. The quench is many orders of magnitude faster than any real melt's, and the glass has no hydrogen or pores, so a deposited film may be denser or lighter. This composition may crystallise, unmix or lose nitrogen when it is really melted.", "check_against_measurements": "None of these values has been checked against measurements.", "atoms_in_the_cell": {"Al": 10, "N": 8, "O": 41, "Sc": 4, "Si": 14, "Ti": 2}, "shows_crystalline_order": false, "formation_energy_ev_per_atom": -2.755, "r2scan_gap_ev": 2.699, "hse06_gap_ev": 3.922, "relaxation": {"converged": true, "steps": 6, "energy_change_ev": -0.104, "largest_force_left_ev_per_angstrom": 0.056}, "structure_from_the_learned_potential": {"cubic_cell_side_angstrom": 9.997, "positions_angstrom": {"Al": [[5.423, 4.961, 7.545], [5.583, 9.127, 8.841], [8.83, 4.714, 4.086], [0.245, 6.546, 0.18], [5.862, 9.793, 4.284], [0.687, 1.266, 3.491], [0.37, 3.645, 9.025], [7.196, 6.924, 2.558], [3.658, 9.494, 7.064], [7.91, 7.123, 7.862]], "N": [[4.399, 9.715, 2.97], [2.228, 8.042, 3.589], [6.796, 0.849, 2.64], [3.82, 7.319, 0.971], [5.758, 9.321, 0.643], [0.981, 1.974, 9.115], [7.649, 3.488, 3.362], [7.494, 1.558, 8.189]], "O": [[8.025, 6.33, 4.034], [4.903, 3.791, 6.177], [0.624, 9.951, 2.278], [9.653, 8.322, 4.087], [5.503, 7.32, 2.774], [0.574, 4.692, 0.496], [2.296, 3.88, 5.247], [9.664, 9.95, 7.87], [8.922, 6.786, 9.192], [4.173, 9.315, 5.381], [3.874, 5.283, 8.254], [4.206, 2.491, 3.958], [7.892, 8.368, 1.991], [2.592, 4.854, 2.144], [4.124, 5.235, 4.072], [6.113, 3.598, 8.396], [0.486, 7.318, 1.683], [8.777, 3.948, 8.482], [3.472, 1.733, 1.149], [6.931, 5.473, 1.625], [8.791, 7.362, 6.385], [2.145, 0.151, 7.259], [1.265, 4.389, 7.616], [2.212, 9.33, 0.001], [2.12, 0.703, 4.299], [7.267, 8.849, 8.272], [9.652, 4.338, 5.542], [9.135, 1.443, 4.189], [5.003, 0.419, 7.728], [1.76, 6.891, 9.183], [7.039, 8.621, 4.77], [2.332, 6.575, 6.035], [8.388, 0.203, 0.284], [0.991, 2.6, 2.265], [5.354, 3.549, 1.811], [6.559, 1.36, 5.064], [0.679, 2.084, 6.458], [6.425, 6.315, 7.52], [0.325, 5.015, 3.161], [7.607, 3.043, 0.61], [3.983, 8.232, 8.376]], "Sc": [[2.16, 6.043, 4.097], [4.495, 5.554, 2.006], [5.946, 1.991, 6.939], [1.654, 1.028, 0.744]], "Si": [[2.941, 7.962, 9.72], [7.554, 3.053, 8.97], [4.771, 8.464, 1.786], [8.384, 7.76, 4.916], [6.963, 3.858, 1.85], [7.635, 1.82, 3.808], [0.902, 1.031, 7.718], [0.718, 8.397, 2.841], [1.133, 4.21, 1.999], [7.276, 9.725, 1.388], [3.079, 9.421, 4.074], [3.939, 3.812, 4.847], [8.272, 0.16, 8.644], [0.919, 3.626, 6.164]], "Ti": [[4.725, 1.738, 2.335], [2.381, 5.932, 7.646]]}}, "structure_relaxed_by_dft": {"cubic_cell_side_angstrom": 9.997, "positions_angstrom": {"Al": [[5.422, 4.966, 7.507], [5.584, 9.121, 8.847], [8.837, 4.714, 4.083], [0.242, 6.557, 0.174], [5.896, 9.791, 4.264], [0.68, 1.257, 3.492], [0.355, 3.623, 9.038], [7.2, 6.924, 2.561], [3.645, 9.478, 7.069], [7.911, 7.12, 7.856]], "N": [[4.409, 9.716, 2.97], [2.234, 8.055, 3.572], [6.814, 0.858, 2.628], [3.822, 7.307, 0.972], [5.78, 9.279, 0.645], [0.972, 1.953, 9.116], [7.67, 3.483, 3.357], [7.484, 1.568, 8.193]], "O": [[8.032, 6.332, 4.037], [4.91, 3.782, 6.161], [0.604, 9.95, 2.273], [9.684, 8.305, 4.107], [5.505, 7.311, 2.765], [0.574, 4.689, 0.5], [2.289, 3.897, 5.271], [9.644, 9.943, 7.855], [8.901, 6.764, 9.203], [4.16, 9.309, 5.386], [3.856, 5.313, 8.181], [4.172, 2.524, 3.953], [7.908, 8.37, 2.015], [2.605, 4.854, 2.149], [4.122, 5.259, 4.099], [6.117, 3.615, 8.376], [0.478, 7.317, 1.68], [8.774, 3.947, 8.468], [3.487, 1.737, 1.163], [6.908, 5.471, 1.636], [8.819, 7.335, 6.391], [2.118, 0.115, 7.248], [1.24, 4.388, 7.625], [2.273, 9.356, 0.045], [2.127, 0.711, 4.278], [7.26, 8.849, 8.251], [9.637, 4.323, 5.549], [9.137, 1.42, 4.216], [4.99, 0.403, 7.73], [1.746, 6.94, 9.17], [7.067, 8.628, 4.779], [2.344, 6.597, 6.046], [8.38, 0.189, 0.263], [0.989, 2.605, 2.261], [5.354, 3.544, 1.806], [6.563, 1.364, 5.065], [0.673, 2.08, 6.463], [6.432, 6.312, 7.507], [0.341, 5.021, 3.171], [7.614, 3.076, 0.598], [3.98, 8.228, 8.386]], "Sc": [[2.166, 6.084, 4.102], [4.511, 5.545, 2.011], [5.944, 1.97, 6.956], [1.656, 1.03, 0.753]], "Si": [[2.943, 7.967, 9.726], [7.546, 3.066, 8.962], [4.776, 8.457, 1.783], [8.406, 7.753, 4.93], [6.96, 3.855, 1.853], [7.644, 1.814, 3.808], [0.888, 1.013, 7.712], [0.706, 8.403, 2.835], [1.145, 4.213, 2.009], [7.289, 9.721, 1.388], [3.091, 9.428, 4.079], [3.923, 3.83, 4.857], [8.254, 0.157, 8.63], [0.912, 3.624, 6.172]], "Ti": [[4.7, 1.748, 2.349], [2.337, 5.936, 7.641]]}}, "run_times": ["a learned potential's quench at 7 K/ps in LAMMPS, 4 melts to a run, 4 runs (398 to 401 atoms): 2,852 to 3,949 s each on 4 vCPUs (AMD EPYC, Intel Xeon).", "a learned potential's quench of 6 small cells in LAMMPS (81 atoms): 189 s on 4 vCPUs (AMD EPYC).", "r²SCAN relaxation, 6 runs (79 to 81 atoms): 16 to 123 s each on 16 vCPUs (AMD EPYC, Intel Xeon).", "r²SCAN single point, 6 runs (79 to 81 atoms): 9 to 19 s each on 16 vCPUs (Intel Xeon).", "HSE06 single point, 6 runs (79 to 81 atoms): 12 to 36 s each on 16 vCPUs (AMD EPYC, Intel Xeon)."]}